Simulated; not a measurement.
{"property": "how strain changes a point defect's energies", "host": "monoclinic HfO2", "formula": "HfO2", "defect": "C on a site of O paired with Ca on a site of Hf", "symbol": "C_O–Ca_Hf", "method": "Plane-wave PAW DFT, in a supercell of 144 sites with one k-point away from Γ, Gaussian smearing of 0.01 eV and no symmetry, at 0 K and without vibrations, dispersion or spin–orbit coupling. Each charge starts from its own lowest site, structure and spin, which a search of many sites, rebonded shapes and random moves had found in r²SCAN and HSE06, without strain and with an older build. HSE06 relaxed the atoms to 0.005 eV/Å without strain, and to 0.01 at each strain of the series. DD-r²SCAN and r²SCAN each moved the atoms again, without strain. Each method has its own lattice and elastic constants, and its cutoff's middle is 510 eV in HSE06, 570 eV in DD-r²SCAN and 570 eV in r²SCAN. DD-r²SCAN is a dielectric-dependent global hybrid on r²SCAN, whose 22.0% of exact exchange is the inverse of r²SCAN's optical permittivity. Each relaxed cell was searched for lower electronic states, with an open shell's net spin held. A strained one starts from the unstrained structure and magnetic order, so another form may come lower under strain. Dipoles come from the stress less the perfect supercell's, averaged over the defect's own symmetry. Charged formation energies have Kumagai and Oba's correction, with r²SCAN's static permittivity and its slope in the strain. Their dipoles take the band edge's own slope, in place of the program's estimated offset.", "known_error": "Against measurements, and as a share of their mean size, HSE06 missed the volumes of 12 dopants in Si, Ge, GaAs and diamond by 20% on average, the pressure shifts of 16 levels in Si, Ge, GaAs and InP by 19%, and the traceless dipoles of 6 defects in Si and diamond by 26%, with every clear sign right. Most of those levels' shifts are largely the band's own. No other host was checked, and so no oxide or nitride.", "definitions": "Strain and stress are positive in tension. The conventional cell's a lies along x and its b in the plane of x and y, and tensors are listed as xx, yy, zz, yz, xz and xy. The elastic dipole is minus the formation energy's slope in the strain, with the atoms' chemical potentials fixed. The relaxation volume is that energy's slope in the pressure, where 1 Å³ is 6.24 meV/GPa. It's the crystal's change of volume at a fixed number of sites. An atom's listed neighbours are only its nearest, and may leave out bonds that are over about a tenth longer. A charged defect's values depend on where its electrons go, and have the Fermi level tied to the valence band's top unless they name the conduction band. Where a strain splits either edge, dipoles and slopes take its mean, while the series takes the highest valence state and the lowest conduction one. Under biaxial strain the crystal is a film on the named plane with a free face, and under uniaxial stress a bar along the named direction with free sides, both by linear elasticity. The values hold only for the printed form and its copies under the host's symmetry. Any form on an unlike site or along an unlike bond wasn't strained, though it can lie close in energy and have slopes of the other sign.", "notes": ["At the charge -3: In the search this pair lay above its separated parts at every Fermi level, so it isn't bound, and would last only while they can't move.", "By the search it can also take the charge -4, +1, +2 and +4, at which it wasn't strained.", "All the methods share a supercell and k-point that needn't have the host's symmetry. Where an unpaired electron has nearly equal orbitals to choose from, that can pick one or turn the dipole."], "host_crystal": {"space_group": "P2_1/c", "a_b_c_Å": {"HSE06": [5.127, 5.174, 5.302], "DD-r²SCAN": [5.102, 5.164, 5.274], "r²SCAN": [5.113, 5.182, 5.295]}, "β_in_HSE06_degrees": 99.6, "volume_per_atom_Å3": {"HSE06": 11.56, "DD-r²SCAN": 11.42, "r²SCAN": 11.53}, "bulk_modulus_GPa": {"HSE06": 209, "DD-r²SCAN": 202, "r²SCAN": 195}, "elastic_constants_in_HSE06_GPa": {"C11": 358, "C12": 180, "C13": 107, "C15": 45, "C22": 421, "C23": 174, "C25": -9, "C33": 305, "C35": 2, "C44": 97, "C46": -11, "C55": 101, "C66": 141}, "band_gap_eV": {"HSE06": 5.72, "DD-r²SCAN": 6.59, "r²SCAN": 4.59}, "gap_under_pressure_meV_per_GPa": {"HSE06": 0.4, "DD-r²SCAN": 7.8, "r²SCAN": 5.4}, "dipole_to_add_per_unit_charge_for_the_conduction_band_in_HSE06_eV": [0.9, 1.7, -2.1, 0.0, -2.7, 0.0]}, "states": [{"charge": 0, "net_spin_μB": 2, "structure_in_HSE06": {"point_group_within_0.04_Å": "1", "in_words": "One Ca has 6 O at 2.15 to 2.36 Å and 1 C at 2.42 Å, and lies 0.26 Å from a site of Hf, which in the perfect crystal has 7 neighbours at a mean 2.15 Å. One C lies between the sites, with 1 O at 1.32 Å and 1 Hf at 2.34 Å. A site of O, which in the perfect crystal has 3 neighbours at a mean 2.08 Å, is empty, with 2 Hf at 2.14 to 2.15 Å and 1 Ca at 2.31 Å from its middle. The host's other largest moves are O by 0.65 Å. The largest moments, in μB, are 0.99 on C, 0.31 on O, 0.15 on Hf and 0.14 on Hf.", "nearest_atoms_Å": ["Ca -0.71 0.82 -1.09", "C 0.57 -0.79 0.19", "O 0.64 -0.97 -1.11", "Hf -1.11 -1.63 1.60", "Hf 1.97 1.07 1.11", "O -1.38 2.22 -2.58", "O 1.25 1.75 -0.65", "O -1.82 2.25 0.22", "O -1.69 -0.51 -2.74", "O -2.22 -0.57 0.07"]}, "Bader_charges_and_volumes_in_HSE06": "Ca +1.56 e and 10.6 Å³; C -0.05 e and 12.0 Å³; the perfect host's Hf +2.77 e and 9.8 Å³; the perfect host's O -1.39 e and 12.5 Å³", "elastic_dipole_eV": {"HSE06": [19.1, 9.8, 9.7, -2.0, 3.8, -0.9], "DD-r²SCAN": [20.8, 10.0, 11.2, -2.3, 3.2, -1.0], "r²SCAN": [19.9, 10.0, 10.8, -2.2, 3.3, -1.0]}, "relaxation_volume_Å3": {"HSE06": 9.8, "DD-r²SCAN": 11.4, "r²SCAN": 11.3}, "slopes_of_the_formation_energy": {"meV_per_%_of_biaxial_strain": {"(0 0 1)": {"HSE06": -187, "DD-r²SCAN": -191, "r²SCAN": -185}}, "meV_per_%_of_strain_under_uniaxial_stress": {"[1 0 0]": {"HSE06": -123, "DD-r²SCAN": -143, "r²SCAN": -133}}}}, {"charge": -1, "net_spin_μB": 1, "structure_in_HSE06": {"point_group_within_0.04_Å": "1", "in_words": "One Ca has 6 O at 2.19 to 2.41 Å, and lies on a site of Hf, which in the perfect crystal has 7 neighbours at a mean 2.15 Å. One C has 1 O at 1.46 Å and 2 Hf at 2.14 to 2.22 Å, and lies 0.89 Å from a site of O, which in the perfect crystal has 3 neighbours at a mean 2.08 Å. The host's other largest moves are O by 0.55 Å. The largest moments, in μB, are 0.57 on C.", "nearest_atoms_Å": ["Ca -0.35 0.33 -1.39", "C 0.36 -0.35 1.36", "O 0.20 -0.90 2.71", "Hf -0.97 -2.01 1.16", "O 1.54 1.37 -0.98", "O 0.86 -1.35 -2.12", "Hf 2.21 0.77 0.84", "O -1.07 1.84 -2.91", "O -1.53 1.92 -0.16", "O -2.02 -0.95 -0.34", "O -1.55 -0.84 -3.12"]}, "Bader_charges_and_volumes_in_HSE06": "Ca +1.59 e and 10.9 Å³; C -0.57 e and 13.6 Å³", "elastic_dipole_eV": {"HSE06": [22.5, 14.6, 6.6, 2.8, 1.6, 1.9], "DD-r²SCAN": [23.8, 15.1, 8.5, 3.1, 1.4, 2.0], "r²SCAN": [22.7, 14.4, 7.9, 2.9, 1.4, 1.8]}, "relaxation_volume_Å3": {"HSE06": 10.5, "DD-r²SCAN": 11.8, "r²SCAN": 11.7}, "relaxation_volume_with_the_Fermi_level_at_the_conduction_band_Å3": {"HSE06": 10.5, "DD-r²SCAN": 10.6, "r²SCAN": 10.8}, "slopes_of_the_formation_energy": {"meV_per_%_of_biaxial_strain": {"(0 0 1)": {"HSE06": -304, "DD-r²SCAN": -304, "r²SCAN": -292}}, "meV_per_%_of_strain_under_uniaxial_stress": {"[1 0 0]": {"HSE06": -153, "DD-r²SCAN": -164, "r²SCAN": -156}}}}, {"charge": -3, "net_spin_μB": 1, "structure_in_HSE06": {"point_group_within_0.04_Å": "1", "in_words": "One C has 3 Hf at 2.12 to 2.17 Å and 1 Ca at 2.42 Å, and lies 0.17 Å from a site of O, which in the perfect crystal has 4 neighbours at a mean 2.20 Å. One Ca has 6 O at 2.20 to 2.39 Å and 1 C at 2.42 Å, and lies on a site of Hf, which in the perfect crystal has 7 neighbours at a mean 2.15 Å. The largest moments, in μB, are 0.57 on C.", "nearest_atoms_Å": ["C 0.63 -0.57 0.85", "Ca -0.63 0.58 -0.86", "Hf 1.14 1.00 2.17", "Hf 1.55 -2.02 -0.47", "Hf -1.06 -1.61 1.71", "O -2.49 1.68 -1.23", "O -1.89 -1.06 -0.10", "O 0.09 2.16 0.64", "O -1.42 -0.17 -2.91", "O 0.58 2.17 -2.12", "O 1.06 -0.67 -1.99"]}, "Bader_charges_and_volumes_in_HSE06": "C -1.60 e and 15.2 Å³; Ca +1.56 e and 10.5 Å³", "elastic_dipole_eV": {"HSE06": [29.0, 20.7, 14.0, 1.8, -0.3, 1.5], "DD-r²SCAN": [30.8, 21.1, 16.8, 1.8, -0.5, 1.5], "r²SCAN": [29.1, 20.0, 15.2, 1.6, -0.2, 1.4]}, "relaxation_volume_Å3": {"HSE06": 16.1, "DD-r²SCAN": 18.3, "r²SCAN": 17.6}, "relaxation_volume_with_the_Fermi_level_at_the_conduction_band_Å3": {"HSE06": 15.9, "DD-r²SCAN": 14.6, "r²SCAN": 15.0}, "slopes_of_the_formation_energy": {"meV_per_%_of_biaxial_strain": {"(0 0 1)": {"HSE06": -370, "DD-r²SCAN": -360, "r²SCAN": -347}}, "meV_per_%_of_strain_under_uniaxial_stress": {"[1 0 0]": {"HSE06": -194, "DD-r²SCAN": -214, "r²SCAN": -200}}}}], "levels": [{"transition": "(0/-1)", "above_the_valence_band_eV": {"HSE06": 3.46, "DD-r²SCAN": 3.94, "r²SCAN": 2.66}, "growth_of_its_distance_from_the_valence_band_meV_per_GPa": {"HSE06": 4, "DD-r²SCAN": 3, "r²SCAN": 2}, "growth_of_its_distance_from_the_conduction_band_meV_per_GPa": {"HSE06": -4, "DD-r²SCAN": 5, "r²SCAN": 3}}, {"transition": "(-1/-3)", "notes": ["These charges' lowest forms are different centres, on unlike sites, along unlike axes or with their parts exchanged. So this level and its shifts hold only if the defect can move from one to the other."], "above_the_valence_band_eV": {"HSE06": 3.76, "DD-r²SCAN": 4.21, "r²SCAN": 2.91}, "growth_of_its_distance_from_the_valence_band_meV_per_GPa": {"HSE06": 17, "DD-r²SCAN": 20, "r²SCAN": 18}, "growth_of_its_distance_from_the_conduction_band_meV_per_GPa": {"HSE06": -17, "DD-r²SCAN": -12, "r²SCAN": -13}}], "agreement_of_the_methods": "Each of the defect's volumes and slopes has 3 methods. Of the 15 that aren't close to zero, they differ on the sign of 1 (the shift of (0/-1) from the conduction band), and their range is a median 11% of the largest size. They agree on the order of the charges' volumes.", "series_in_HSE06": {"hydrostatic_pressure": {"volume_change_%": [-1.5, 0.0, 1.5], "pressure_GPa": [3.05, 0.0, -3.16], "band_gap_eV": [5.732, 5.718, 5.723], "charge_0": {"change_in_formation_energy_meV": [205, 0, -184], "mean_distance_from_Ca_to_its_6_nearest_O_Å": [2.242, 2.256, 2.272], "mean_distance_from_C_to_its_1_nearest_O_Å": [1.317, 1.316, 1.314]}, "charge_-1": {"change_in_formation_energy_meV": [217, 0, -197], "mean_distance_from_Ca_to_its_6_nearest_O_Å": [2.274, 2.291, 2.309], "mean_distance_from_C_to_its_1_nearest_O_Å": [1.457, 1.46, 1.463]}, "charge_-3": {"change_in_formation_energy_meV": [338, 0, -302], "mean_distance_from_C_to_its_3_nearest_Hf_Å": [2.137, 2.148, 2.159], "mean_distance_from_Ca_to_its_6_nearest_O_Å": [2.283, 2.295, 2.311]}, "(0/-1)_above_the_valence_band_eV": [3.471, 3.459, 3.446], "(-1/-3)_between_different_centres_above_the_valence_band_eV": [3.822, 3.762, 3.71]}, "biaxial_strain_on_(0 0 1)": {"strain_%": [-2.0, -1.0, 0.0, 1.0, 2.0], "stress_GPa": [-8.91, -4.41, 0.0, 4.24, 8.28], "volume_change_per_unit_strain": 1.08, "band_gap_eV": [5.882, 5.782, 5.718, 5.67, 5.63], "rise_of_the_valence_top_beyond_its_mean_slope_meV": [-37, -8, 0, -7, -28], "charge_0": {"change_in_formation_energy_meV": [336, 178, 0, -196, -409], "mean_distance_from_Ca_to_its_6_nearest_O_Å": [2.228, 2.242, 2.256, 2.272, 2.289], "mean_distance_from_C_to_its_1_nearest_O_Å": [1.31, 1.313, 1.316, 1.318, 1.321]}, "charge_-1": {"change_in_formation_energy_meV": [622, 307, 0, -302, -601], "mean_distance_from_Ca_to_its_6_nearest_O_Å": [2.264, 2.276, 2.291, 2.307, 2.324], "mean_distance_from_C_to_its_1_nearest_O_Å": [1.458, 1.459, 1.46, 1.461, 1.46]}, "charge_-3": {"change_in_formation_energy_meV": [796, 382, 0, -360, -701], "mean_distance_from_C_to_its_3_nearest_Hf_Å": [2.133, 2.14, 2.148, 2.156, 2.165], "mean_distance_from_Ca_to_its_6_nearest_O_Å": [2.266, 2.28, 2.295, 2.312, 2.328]}, "(0/-1)_above_the_valence_band_eV": [3.746, 3.589, 3.459, 3.353, 3.267], "(-1/-3)_between_different_centres_above_the_valence_band_eV": [3.849, 3.8, 3.762, 3.733, 3.712]}, "uniaxial_stress_along_[1 0 0]": {"strain_%": [-1.0, 0.0, 1.0], "stress_GPa": [-2.48, 0.0, 2.59], "volume_change_per_unit_strain": 0.49, "band_gap_eV": [5.737, 5.718, 5.7], "charge_0": {"change_in_formation_energy_meV": [124, 0, -122], "mean_distance_from_Ca_to_its_6_nearest_O_Å": [2.251, 2.256, 2.263], "mean_distance_from_C_to_its_1_nearest_O_Å": [1.315, 1.316, 1.317]}, "charge_-1": {"change_in_formation_energy_meV": [149, 0, -155], "mean_distance_from_Ca_to_its_6_nearest_O_Å": [2.283, 2.291, 2.299], "mean_distance_from_C_to_its_1_nearest_O_Å": [1.458, 1.46, 1.461]}, "charge_-3": {"change_in_formation_energy_meV": [196, 0, -197], "mean_distance_from_C_to_its_3_nearest_Hf_Å": [2.146, 2.148, 2.151], "mean_distance_from_Ca_to_its_6_nearest_O_Å": [2.292, 2.295, 2.3]}, "(0/-1)_above_the_valence_band_eV": [3.485, 3.459, 3.426], "(-1/-3)_between_different_centres_above_the_valence_band_eV": [3.785, 3.762, 3.741]}}, "run_times": ["HSE06 relaxation and search for lower states of the perfect supercell, in the DFT code (144 atoms): 42 s on one H200.", "HSE06 relaxation and search for lower states, in the DFT code, 3 runs (144 atoms): 40 to 43 s each on one H100.", "HSE06 relaxations and searches for lower states under strain of the perfect supercell, in the DFT code, 2 runs (144 atoms): 76 to 92 s each on one H200.", "HSE06 relaxations and searches for lower states under strain of the perfect supercell, in the DFT code (144 atoms): 138 s on one H100.", "HSE06 relaxations and searches for lower states under strain, in the DFT code, 3 runs (144 atoms): 264 to 298 s each on one H100.", "DD-r²SCAN relaxation and search for lower states of the perfect supercell, in the DFT code (144 atoms): 56 s on one H200.", "DD-r²SCAN relaxation and search for lower states, in the DFT code, 3 runs (144 atoms): 56 to 66 s each on one H100.", "r²SCAN relaxation and search for lower states of the perfect supercell, in the DFT code (144 atoms): 178 s on 16 vCPUs (AMD EPYC).", "r²SCAN relaxation and search for lower states, in the DFT code, 3 runs (144 atoms): 323 to 427 s each on 16 vCPUs (AMD EPYC 9755, Intel Xeon 6975P-C)."]}